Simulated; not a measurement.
{"material": "Pmc2₁ AlInN₂(100) [wurtzite (11-20)] on Pnma Sb₂Se₃(100)", "family": "junctions of semiconductors and insulators", "design": {"substrate": "Sb2Se3", "film": "AlInN2", "fit": 1}, "method": "One abrupt interface between two stoichiometric slabs in vacuum, at 0 K, with the film strained to the substrate. Indices are on the axes of each space group's standard setting. Each crystal was relaxed beforehand in r²SCAN+rVV10 in VASP. The learned potential PET-MAD ranked its faces and endings, and with D3 chose the arrangement, and but for magnetic metals and some other magnets set the film's thinning and inner displacements and each slab's far face, which DFT holds as they are. r²SCAN+rVV10 in our DFT code (PAW, 480 eV, dipole correction) relaxed up to 6 Å on each side of the interface, and the same atoms of each slab alone, for up to three pairs of endings. The values are those of the pair with the highest work of separation less the cost of its two cuts, which is the potential's less what the bare slabs gain in DFT. Band edges are those of the unstrained bulk crystals in HSE06, plus any spin–orbit shift from r²SCAN in VASP, lined up by the atoms' potentials in each slab's middle, and followed to the interface along any field there.", "check_against_measurements": {"summary": "The valence offsets were compared with published measurements on 103 pairs, whatever face was measured, and the conduction offsets on 40, many of them derived from measured gaps. They were 0.91 and 0.93 eV off (root mean square). Half of the valence offsets were within 0.38 eV, but 19 missed by over 1 eV, and the worst by 3.9 eV. Sorted afterwards, those with a face that is said to be made neutral by a partly filled plane, or with a warning of a field, did no better than predicting no change, and those with a gap of over 6 eV were about 1.2 eV off. The work and the dipole are unchecked. About a fifth of the library was added after this comparison: most of its magnets, ordered alloys and semimetals, every crystal of over 24 atoms, and those with Pr, Nd or a noble gas.", "properties": {"valence offset": {"bar": "missed, with a mean error in a change of 0.92 eV, against a bar of 0.35 and 1.76 for predicting no change", "least_change_taken_as_resolved": "0.95 eV"}, "conduction offset": {"bar": "missed, with a mean error in a change of 0.70 eV, against a bar of 0.35 and 1.42 for predicting no change", "least_change_taken_as_resolved": "0.95 eV"}}}, "warnings": ["Under this face, AlInN₂'s ordered cell has planes with unlike shares of In and Al, where a random alloy's are alike. So its bare levels and the values belong to this ordering and ending, and needn't be the alloy's.", "AlInN₂ is a small ordered cell, which stands for a crystal whose mixed atoms are usually disordered. Its gap and band edges may differ from a random one's by a few tenths of an eV.", "Nothing tests how far the two crystals would react in time, or whether this interface could be grown. Other faces, endings or oxygen contents can give very different values."], "substrate": {"formula": "Sb2Se3", "space_group": "Pnma", "lattice_lengths_A": [11.993, 3.991, 11.636], "face": "(100)", "cells_in_the_ending": 1, "outer_planes_before_relaxing": "Se, SbSe at 0.9 Å, SbSe at 2.0 Å, SbSe at 3.0 Å", "on_the_relaxed_bare_face": "each element's outermost atom lies at a depth of 0.0 Å for Se and 0.9 Å for Sb", "hse06_gap_eV": 1.34, "r2scan_rvv10_gap_without_spin_orbit_coupling_eV": 1.12, "spin_orbit_coupling_included": true, "bare_ionisation_energy_eV": 5.47, "bare_electron_affinity_eV": 4.13}, "film": {"formula": "AlInN2", "space_group": "Pmc2_1", "lattice_lengths_A": [3.288, 5.762, 5.368], "face": "(100)", "cells_in_the_ending": 1, "outer_planes_before_relaxing": "In₂N₂, Al₂N₂ at 1.6 Å", "on_the_relaxed_bare_face": "each element's outermost atom lies at a depth of 0.0 Å for N, 0.0 Å for In and 1.6 Å for Al", "note": "The lattice lengths are the unstrained crystal's, and the bare levels the strained film's.", "hse06_gap_eV": 2.51, "r2scan_rvv10_gap_without_spin_orbit_coupling_eV": 1.75, "spin_orbit_coupling_included": true, "bare_ionisation_energy_eV": 5.79, "bare_electron_affinity_eV": 3.28}, "fit": "3 cells of AlInN₂(100) on 2 of Sb₂Se₃(100), with [01-1] along [010], in 92.9 Å² and 224 atoms; the film is strained by +4.0% and −3.7% in the plane and +0.5% along its normal", "values": {"valence_offset_eV": -0.98, "conduction_offset_eV": 0.19, "work_of_separation_J_per_m2": 0.53, "shortest_distance_across_A": 2.17, "interface_dipole_eV": -0.66, "alignment": "straddling (type I), with the lower conduction edge in Sb₂Se₃ and the higher valence edge in Sb₂Se₃"}, "standard_errors": {"work_of_separation_J_per_m2": 0.01, "valence_offset_eV": 0.17, "conduction_offset_eV": 0.17, "interface_dipole_eV": 0.32, "shortest_distance_across_A": 0.11}, "definitions": {"valence_offset_eV": "The film's valence edge less the substrate's.", "conduction_offset_eV": "The film's conduction edge less the substrate's.", "work_of_separation_J_per_m2": "The energy to part the interface into two relaxed slabs, with the film still strained.", "shortest_distance_across_A": "The shortest distance between an atom of the substrate and one of the film.", "interface_dipole_eV": "How far joining raises the film's levels against the substrate's, from where a common vacuum level puts them.", "standard_errors": "Rough allowances for tied endings, a field in a slab, charge in r²SCAN's bands or a semimetal's gap on the k-mesh. They aren't statistical, and leave out the method's own error."}, "search": ["the learned potential PET-MAD, with D3's dispersion, relaxed 32 placings of 2 pairs of endings, and has a work of separation of 0.52 J/m² for this one", "Sb₂Se₃ ends, before relaxing and in one cell of its face, in Se, SbSe at 0.9 Å, SbSe at 2.0 Å, SbSe at 3.0 Å", "AlInN₂ ends, before relaxing and in one cell of its face, in In₂N₂, Al₂N₂ at 1.6 Å", "AlInN₂'s indices are on its ordered cell's axes, and its (100) is the (11-20) face of its parent wurtzite"], "other_endings": ["in the same DFT with AlInN₂ ending in Al₂N₂, In₂N₂ at 1.6 Å, which ranks 0.02 J/m² behind: valence offset −1.32 eV, conduction offset −0.14 eV, dipole −0.02 eV and work of separation 0.52 J/m², with a bare ionisation energy of 6.76 eV for AlInN₂ and N–Sb nearest across (its joined cell's furthest atom, of Sb, moved 0.73 Å)", "another pair of endings ties with the first, in this ranking or in the potential's alone, so its values could have come first"], "bonding": "shortest distance across 2.17 Å (N–Sb, the film's atom first); contacts within 1.17 times their covalent radii and 0.7 Å of both atoms' shortest: N–Sb 1.1 per nm² at 2.17 Å, In–Se 2.2 per nm² at 2.62 Å", "structure": {"cell_A": [[-7.983, 0.0, 0.0], [-3.991, -11.636, 0.0], [0.0, 0.0, 57.6]], "symbols": "Se Sb Se Se Sb Sb Se Se Sb Se Se Sb Se Se Sb Sb Se Se Sb Se Se Sb Se Se Sb Sb Se Se Sb Se Se Sb Se Se Sb Sb Se Se Sb Se Se Sb Se Se Sb Sb Se Se Sb Se Se Sb Se Se Sb Sb Se Se Sb Se Se Sb Se Se Sb Sb Se Se Sb Se Se Sb Se Se Sb Sb Se Se Sb Se Al Al N N In In N N Al Al N N In In N N Al Al N N In In N N Al Al N N In In N N Al Al N N In In N N Al Al N N In In N N Al Al N N In In N N Al Al N N In In N N Al Al N N In In N N Al Al N N In In N N Al Al N N In In N N Al Al N N In In N N Al Al N N In In N N Al Al N N In In N N Al Al N N In In N N Al Al N N In In N N Al Al N N In In N N Al Al N N In In N N", "substrate_atoms": 80, "positions_from_the_learned_potential_A": [[-6.99, -9.42, 7.02], [-5.0, -11.11, 7.89], [-5.0, -6.36, 7.83], [-6.99, -1.55, 9.01], [-6.99, -7.59, 9.08], [-4.99, -3.76, 10.0], [-4.99, -10.14, 10.27], [-6.99, -5.22, 11.1], [-6.99, -0.42, 11.34], [-4.99, -2.25, 12.17], [-6.99, -8.07, 13.12], [-4.99, -6.26, 13.9], [-4.99, -11.0, 14.11], [-6.99, -4.33, 15.0], [-6.99, -9.64, 15.28], [-4.99, -2.0, 16.0], [-4.99, -7.3, 16.28], [-6.99, -0.63, 17.17], [-6.99, -5.38, 17.38], [-4.99, -3.57, 18.16], [-6.99, -9.39, 19.12], [-4.99, -11.2, 19.9], [-4.99, -6.45, 20.11], [-6.99, -1.49, 21.0], [-6.99, -7.81, 21.28], [-4.99, -3.82, 22.0], [-4.99, -10.15, 22.28], [-6.99, -5.18, 23.17], [-6.99, -0.44, 23.38], [-4.99, -2.25, 24.16], [-7.08, -7.97, 25.14], [-5.21, -6.03, 26.04], [-5.12, -10.9, 26.07], [-7.11, -4.48, 27.17], [-7.07, -9.44, 27.27], [-5.13, -1.37, 27.63], [-5.05, -7.4, 28.32], [-7.07, -0.53, 29.23], [-7.08, -5.33, 30.25], [-5.1, -3.6, 29.9], [-10.98, -9.42, 7.02], [-8.99, -11.11, 7.89], [-8.99, -6.36, 7.83], [-2.99, -1.55, 9.01], [-3.0, -7.59, 9.08], [-8.99, -3.76, 10.0], [-8.98, -10.14, 10.27], [-3.0, -5.22, 11.1], [-3.0, -0.42, 11.34], [-1.0, -2.25, 12.17], [-2.99, -8.07, 13.12], [-8.98, -6.26, 13.9], [-8.98, -11.0, 14.11], [-2.99, -4.33, 15.0], [-10.98, -9.64, 15.28], [-1.0, -2.0, 16.0], [-8.98, -7.3, 16.28], [-2.99, -0.63, 17.17], [-2.99, -5.38, 17.38], [-8.98, -3.57, 18.16], [-10.98, -9.39, 19.12], [-8.98, -11.2, 19.9], [-8.98, -6.45, 20.11], [-2.99, -1.49, 21.0], [-2.99, -7.81, 21.28], [-8.98, -3.82, 22.0], [-8.98, -10.15, 22.28], [-2.99, -5.18, 23.17], [-2.99, -0.44, 23.38], [-1.0, -2.25, 24.16], [-3.1, -7.96, 25.07], [-9.03, -6.03, 26.01], [-9.03, -10.86, 26.05], [-3.08, -4.33, 27.09], [-11.07, -9.19, 27.3], [-1.06, -1.39, 27.67], [-9.11, -7.4, 28.3], [-3.11, -0.63, 29.21], [-3.08, -5.42, 29.47], [-9.06, -3.62, 30.0], [-6.93, -8.26, 50.28], [-3.94, -9.22, 50.29], [-8.24, -7.08, 50.58], [-5.18, -7.96, 50.57], [-5.68, -11.03, 48.99], [-5.06, -6.55, 48.98], [-7.19, -9.44, 48.86], [-6.73, -5.09, 48.87], [-7.02, -8.43, 47.23], [-3.75, -9.13, 47.23], [-8.34, -7.04, 47.27], [-5.21, -7.88, 47.27], [-5.69, -10.97, 45.61], [-5.1, -6.56, 45.61], [-7.22, -9.39, 45.61], [-6.75, -5.08, 45.61], [-7.04, -8.43, 43.95], [-3.74, -9.13, 43.95], [-8.33, -7.02, 43.95], [-5.22, -7.9, 43.95], [-5.69, -10.97, 42.3], [-5.1, -6.56, 42.3], [-7.22, -9.39, 42.3], [-6.75, -5.08, 42.3], [-7.04, -8.43, 40.65], [-3.74, -9.13, 40.65], [-8.33, -7.02, 40.65], [-5.22, -7.9, 40.65], [-5.69, -10.97, 39.0], [-5.1, -6.56, 39.0], [-7.22, -9.39, 39.0], [-6.75, -5.08, 39.0], [-7.04, -8.43, 37.34], [-3.74, -9.13, 37.34], [-8.33, -7.02, 37.34], [-5.22, -7.9, 37.34], [-5.69, -10.99, 35.7], [-5.11, -6.55, 35.72], [-7.22, -9.39, 35.7], [-6.76, -5.08, 35.67], [-7.03, -8.47, 34.03], [-3.72, -9.16, 34.05], [-8.3, -7.02, 33.99], [-5.22, -7.92, 34.03], [-5.84, -10.99, 32.5], [-5.04, -6.47, 32.56], [-7.22, -9.44, 32.46], [-6.68, -5.09, 32.39], [-2.94, -4.38, 50.28], [-7.93, -5.34, 50.29], [-4.25, -3.2, 50.58], [-9.17, -4.08, 50.57], [-9.67, -7.15, 48.99], [-1.07, -2.67, 48.98], [-3.2, -5.56, 48.86], [-2.74, -1.22, 48.87], [-3.03, -4.55, 47.23], [-7.74, -5.26, 47.23], [-4.35, -3.16, 47.27], [-9.2, -4.0, 47.27], [-9.68, -7.1, 45.61], [-1.11, -2.68, 45.61], [-3.23, -5.51, 45.61], [-2.76, -1.2, 45.61], [-3.05, -4.55, 43.95], [-7.73, -5.25, 43.95], [-4.34, -3.14, 43.95], [-9.21, -4.03, 43.95], [-9.68, -7.1, 42.3], [-1.11, -2.68, 42.3], [-3.23, -5.51, 42.3], [-2.76, -1.2, 42.3], [-3.05, -4.55, 40.65], [-7.73, -5.25, 40.65], [-4.34, -3.14, 40.65], [-9.21, -4.03, 40.65], [-9.68, -7.1, 39.0], [-1.11, -2.68, 39.0], [-3.23, -5.51, 39.0], [-2.76, -1.2, 39.0], [-3.05, -4.55, 37.34], [-7.73, -5.25, 37.34], [-4.34, -3.14, 37.34], [-9.21, -4.03, 37.34], [-9.67, -7.1, 35.7], [-1.11, -2.68, 35.68], [-3.22, -5.52, 35.7], [-2.76, -1.21, 35.73], [-3.01, -4.57, 34.04], [-7.75, -5.24, 34.02], [-4.32, -3.18, 34.03], [-9.2, -4.03, 33.99], [-9.8, -7.18, 32.5], [-1.12, -2.56, 32.4], [-3.18, -5.59, 32.44], [-2.71, -1.22, 32.55], [-6.93, -0.5, 50.28], [-3.94, -1.47, 50.29], [-4.25, -10.96, 50.58], [-5.18, -0.2, 50.57], [-5.68, -3.27, 48.99], [-9.05, -10.43, 48.98], [-7.19, -1.68, 48.86], [-10.72, -8.97, 48.87], [-7.02, -0.67, 47.23], [-3.75, -1.38, 47.23], [-4.35, -10.92, 47.27], [-5.21, -0.12, 47.27], [-5.69, -3.22, 45.61], [-9.09, -10.44, 45.61], [-7.22, -1.63, 45.61], [-10.74, -8.96, 45.61], [-7.04, -0.67, 43.95], [-3.74, -1.37, 43.95], [-4.34, -10.9, 43.95], [-5.22, -0.15, 43.95], [-5.69, -3.22, 42.3], [-9.09, -10.44, 42.3], [-7.22, -1.63, 42.3], [-10.74, -8.96, 42.3], [-7.04, -0.67, 40.65], [-3.74, -1.37, 40.65], [-4.34, -10.9, 40.65], [-5.22, -0.15, 40.65], [-5.69, -3.22, 39.0], [-9.09, -10.44, 39.0], [-7.22, -1.63, 39.0], [-10.74, -8.96, 39.0], [-7.04, -0.67, 37.34], [-3.74, -1.37, 37.34], [-4.34, -10.9, 37.34], [-5.22, -0.15, 37.34], [-5.69, -3.22, 35.68], [-9.1, -10.43, 35.71], [-7.22, -1.64, 35.74], [-10.75, -8.95, 35.71], [-7.04, -0.71, 34.07], [-3.71, -1.38, 34.08], [-4.33, -10.91, 34.03], [-5.21, -0.16, 34.04], [-5.67, -3.07, 32.4], [-9.1, -10.35, 32.48], [-7.21, -1.73, 32.58], [-10.7, -9.03, 32.47]], "relaxed_positions_A": [[-6.99, -9.42, 7.02], [-5.0, -11.11, 7.89], [-5.0, -6.36, 7.83], [-6.99, -1.55, 9.01], [-6.99, -7.59, 9.08], [-4.99, -3.76, 10.0], [-4.99, -10.14, 10.27], [-6.99, -5.22, 11.1], [-6.99, -0.42, 11.34], [-4.99, -2.25, 12.17], [-6.99, -8.07, 13.12], [-4.99, -6.26, 13.9], [-4.99, -11.0, 14.11], [-6.99, -4.33, 15.0], [-6.99, -9.64, 15.28], [-4.99, -2.0, 16.0], [-4.99, -7.3, 16.28], [-6.99, -0.63, 17.17], [-6.99, -5.38, 17.38], [-4.99, -3.57, 18.16], [-6.99, -9.39, 19.12], [-4.99, -11.2, 19.9], [-4.99, -6.45, 20.11], [-6.99, -1.49, 21.0], [-6.99, -7.81, 21.28], [-4.99, -3.82, 22.0], [-4.99, -10.15, 22.28], [-6.99, -5.18, 23.17], [-6.99, -0.44, 23.38], [-4.99, -2.25, 24.16], [-7.07, -7.98, 25.12], [-5.2, -6.03, 26.0], [-5.11, -10.9, 26.05], [-7.11, -4.53, 27.21], [-7.07, -9.42, 27.27], [-5.12, -1.37, 27.62], [-5.06, -7.41, 28.27], [-7.06, -0.53, 29.23], [-7.08, -5.3, 30.29], [-5.08, -3.57, 29.9], [-10.98, -9.42, 7.02], [-8.99, -11.11, 7.89], [-8.99, -6.36, 7.83], [-2.99, -1.55, 9.01], [-3.0, -7.59, 9.08], [-8.99, -3.76, 10.0], [-8.98, -10.14, 10.27], [-3.0, -5.22, 11.1], [-3.0, -0.42, 11.34], [-1.0, -2.25, 12.17], [-2.99, -8.07, 13.12], [-8.98, -6.26, 13.9], [-8.98, -11.0, 14.11], [-2.99, -4.33, 15.0], [-10.98, -9.64, 15.28], [-1.0, -2.0, 16.0], [-8.98, -7.3, 16.28], [-2.99, -0.63, 17.17], [-2.99, -5.38, 17.38], [-8.98, -3.57, 18.16], [-10.98, -9.39, 19.12], [-8.98, -11.2, 19.9], [-8.98, -6.45, 20.11], [-2.99, -1.49, 21.0], [-2.99, -7.81, 21.28], [-8.98, -3.82, 22.0], [-8.98, -10.15, 22.28], [-2.99, -5.18, 23.17], [-2.99, -0.44, 23.38], [-1.0, -2.25, 24.16], [-3.1, -7.99, 25.07], [-9.02, -6.03, 25.98], [-9.03, -10.87, 26.04], [-3.08, -4.35, 27.07], [-11.07, -9.2, 27.31], [-1.05, -1.38, 27.65], [-9.1, -7.42, 28.25], [-3.1, -0.65, 29.21], [-3.08, -5.38, 29.46], [-9.06, -3.59, 30.0], [-6.92, -8.24, 50.29], [-3.94, -9.21, 50.3], [-8.24, -7.07, 50.6], [-5.18, -7.95, 50.58], [-5.67, -11.02, 49.0], [-5.06, -6.54, 49.0], [-7.19, -9.42, 48.88], [-6.73, -5.08, 48.89], [-7.02, -8.42, 47.24], [-3.74, -9.12, 47.24], [-8.33, -7.02, 47.28], [-5.2, -7.87, 47.28], [-5.68, -10.96, 45.62], [-5.09, -6.55, 45.62], [-7.21, -9.37, 45.62], [-6.74, -5.07, 45.62], [-7.03, -8.42, 43.97], [-3.73, -9.11, 43.97], [-8.33, -7.01, 43.97], [-5.22, -7.89, 43.97], [-5.68, -10.96, 42.32], [-5.09, -6.55, 42.32], [-7.21, -9.37, 42.32], [-6.74, -5.07, 42.32], [-7.03, -8.42, 40.66], [-3.73, -9.11, 40.66], [-8.33, -7.01, 40.66], [-5.22, -7.89, 40.66], [-5.68, -10.96, 39.01], [-5.09, -6.55, 39.01], [-7.21, -9.37, 39.01], [-6.74, -5.07, 39.01], [-7.03, -8.42, 37.36], [-3.73, -9.11, 37.36], [-8.33, -7.01, 37.36], [-5.22, -7.89, 37.36], [-5.68, -10.97, 35.71], [-5.11, -6.54, 35.72], [-7.22, -9.38, 35.72], [-6.75, -5.07, 35.69], [-7.03, -8.46, 34.04], [-3.71, -9.15, 34.06], [-8.29, -7.01, 34.0], [-5.21, -7.92, 34.04], [-5.81, -10.96, 32.49], [-5.05, -6.49, 32.53], [-7.22, -9.43, 32.46], [-6.67, -5.07, 32.41], [-2.93, -4.37, 50.29], [-7.93, -5.33, 50.3], [-4.25, -3.19, 50.6], [-9.17, -4.07, 50.58], [-9.66, -7.14, 49.0], [-1.07, -2.66, 49.0], [-3.2, -5.55, 48.88], [-2.74, -1.2, 48.89], [-3.02, -4.54, 47.24], [-7.73, -5.24, 47.24], [-4.34, -3.14, 47.28], [-9.19, -3.99, 47.28], [-9.67, -7.08, 45.62], [-1.1, -2.67, 45.62], [-3.22, -5.5, 45.62], [-2.75, -1.19, 45.62], [-3.04, -4.54, 43.97], [-7.72, -5.24, 43.97], [-4.34, -3.13, 43.97], [-9.21, -4.01, 43.97], [-9.67, -7.08, 42.32], [-1.1, -2.67, 42.32], [-3.22, -5.5, 42.32], [-2.75, -1.19, 42.32], [-3.04, -4.54, 40.66], [-7.72, -5.24, 40.66], [-4.34, -3.13, 40.66], [-9.21, -4.01, 40.66], [-9.67, -7.08, 39.01], [-1.1, -2.67, 39.01], [-3.22, -5.5, 39.01], [-2.75, -1.19, 39.01], [-3.04, -4.54, 37.36], [-7.72, -5.24, 37.36], [-4.34, -3.13, 37.36], [-9.21, -4.01, 37.36], [-9.66, -7.08, 35.7], [-1.11, -2.67, 35.68], [-3.22, -5.51, 35.72], [-2.75, -1.19, 35.75], [-3.01, -4.57, 34.04], [-7.73, -5.23, 34.03], [-4.3, -3.16, 34.03], [-9.2, -4.03, 34.0], [-9.77, -7.17, 32.49], [-1.13, -2.56, 32.4], [-3.18, -5.6, 32.46], [-2.7, -1.19, 32.55], [-6.92, -0.49, 50.29], [-3.94, -1.45, 50.3], [-4.25, -10.95, 50.6], [-5.18, -0.19, 50.58], [-5.67, -3.26, 49.0], [-9.05, -10.42, 49.0], [-7.19, -1.67, 48.88], [-10.72, -8.96, 48.89], [-7.02, -0.66, 47.24], [-3.74, -1.36, 47.24], [-4.34, -10.9, 47.28], [-5.2, -0.11, 47.28], [-5.68, -3.2, 45.62], [-9.08, -10.42, 45.62], [-7.21, -1.62, 45.62], [-10.73, -8.95, 45.62], [-7.03, -0.66, 43.97], [-3.73, -1.36, 43.97], [-4.34, -10.88, 43.97], [-5.22, -0.13, 43.97], [-5.68, -3.2, 42.32], [-9.08, -10.42, 42.32], [-7.21, -1.62, 42.32], [-10.73, -8.95, 42.32], [-7.03, -0.66, 40.66], [-3.73, -1.36, 40.66], [-4.34, -10.88, 40.66], [-5.22, -0.13, 40.66], [-5.68, -3.2, 39.01], [-9.08, -10.42, 39.01], [-7.21, -1.62, 39.01], [-10.73, -8.95, 39.01], [-7.03, -0.66, 37.36], [-3.73, -1.36, 37.36], [-4.34, -10.88, 37.36], [-5.22, -0.13, 37.36], [-5.68, -3.2, 35.69], [-9.1, -10.42, 35.71], [-7.22, -1.63, 35.76], [-10.74, -8.93, 35.73], [-7.03, -0.7, 34.09], [-3.7, -1.36, 34.09], [-4.32, -10.9, 34.04], [-5.21, -0.16, 34.05], [-5.66, -3.05, 32.41], [-9.09, -10.38, 32.46], [-7.22, -1.72, 32.59], [-10.68, -9.02, 32.48]], "largest_force_eV_per_A": 0.04}, "run_times": ["structure search with the learned potential PET-MAD and D3 (224 atoms): 351 s on 16 vCPUs (Intel Xeon).", "r²SCAN+rVV10 potentials and edges of a bulk crystal in our DFT code, 2 runs (8 to 20 atoms): 5 to 27 s each on 16 vCPUs (AMD EPYC).", "HSE06 band edges of a bulk crystal in our DFT code, 2 runs (8 to 20 atoms): 9 to 43 s each on 16 vCPUs (AMD EPYC).", "r²SCAN+rVV10 relaxation of a slab in our DFT code, 5 runs (80 to 224 atoms): 75 to 904 s each on 16 vCPUs (AMD EPYC).", "r²SCAN+rVV10 single point of a slab in our DFT code, 5 runs (80 to 224 atoms): 60 to 586 s each on 16 vCPUs (AMD EPYC)."]}